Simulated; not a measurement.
{"material": "amorphous Fe₅₉Mn₁₇Ta₁₆Mo₈", "family": "amorphous alloys with manganese", "design": {"base": "Fe", "second": "Ta", "second_percent": 16, "third": "Mn", "third_percent": 17, "fourth": "Mo", "fourth_percent": 8}, "nominal_atomic_percent": {"Fe": 59.0, "Mn": 17.0, "Mo": 8.0, "Ta": 16.0}, "method": "One cell of this glass, which learned potentials quenched from the melt and DFT then relaxed. One cell's values scatter about the glass's. So fast a quench leaves more disorder than a real glass has, and the composition may really crystallise or unmix. VASP then calculated the cells in r²SCAN at one k-point, with collinear spin from a ferromagnetic start. A cell counts as relaxed if no force is over 0.15 eV/Å. A learned potential proposes how the ions follow a strain, and directions in which it slides are pinned. That can leave one cell's modulus a fifth too high. The moduli are Voigt's averages, an upper bound. Neighbours are counted within the mean of their solid-angle shells, and their means are over the atoms. The mean bond length averages each kind of bond's median. The formation energy is from the elements' crystals and molecules, whose runs had their own cutoff and k-meshes, with no correction. Manganese's is antiferromagnetic γ-Mn, which r²SCAN put 0.12 eV per atom below the one collinear state that was tried of its real form, α-Mn.", "check_against_measurements": {"summary": "No magnetisation of this sort of alloy was compared with measurement. The spins were held collinear, and each calculation started from a ferromagnet. No other arrangement was tried, so this may not be even the calculation's own lowest state. A real alloy of this sort may be non-collinear, a spin glass or not ferromagnetic at all, so its magnetisation may be far lower, and its density and stiffness may differ with that.", "properties": {}}, "caution": "Some of these results are doubtful; see the notes after them.", "atoms_in_the_cell": {"Fe": 58, "Mn": 16, "Mo": 8, "Ta": 16}, "density_g_per_cm3": 9.82, "youngs_modulus_gpa": 146.924, "mean_coordination": 12.633, "mean_bond_length_angstrom": 2.686, "formation_energy_ev_per_atom": 0.187, "bulk_modulus_gpa": 162.3, "shear_modulus_gpa": 54.452, "failures": ["The run was lost."], "structure_from_the_learned_potential": {"cubic_cell_side_angstrom": 10.932, "positions_angstrom": {"Fe": [[0.149, 7.585, 7.597], [2.579, 8.349, 10.686], [6.554, 4.309, 3.482], [5.721, 3.899, 0.951], [2.599, 6.348, 0.794], [4.793, 7.944, 6.389], [10.458, 9.979, 8.111], [2.649, 1.395, 0.958], [3.752, 10.193, 7.076], [9.574, 1.819, 2.595], [10.19, 5.866, 3.097], [6.439, 6.167, 1.445], [0.195, 8.93, 10.226], [9.056, 9.042, 0.682], [9.092, 1.091, 0.166], [4.591, 1.143, 5.101], [1.058, 9.671, 3.583], [0.772, 4.584, 4.865], [1.78, 6.412, 9.304], [9.612, 8.511, 3.142], [3.028, 4.158, 8.595], [7.136, 7.856, 5.99], [9.294, 3.388, 9.965], [3.264, 6.429, 4.94], [1.38, 5.473, 6.999], [5.595, 5.702, 5.457], [3.896, 5.98, 7.484], [8.374, 10.675, 2.285], [6.893, 7.818, 10.364], [2.004, 9.994, 1.206], [9.971, 5.489, 8.505], [0.179, 3.671, 2.607], [0.743, 3.996, 9.175], [6.125, 6.687, 8.084], [1.74, 0.447, 7.915], [5.717, 10.046, 5.419], [9.739, 8.702, 5.655], [2.851, 7.942, 2.773], [10.891, 2.311, 4.719], [9.938, 10.905, 4.258], [2.142, 2.123, 9.588], [9.805, 6.119, 5.836], [10.538, 0.717, 6.476], [4.402, 2.85, 10.134], [9.646, 7.192, 10.141], [8.185, 10.338, 6.458], [7.67, 9.379, 4.216], [5.989, 10.629, 2.695], [2.388, 3.008, 3.481], [1.433, 2.835, 6.991], [10.182, 3.772, 6.843], [4.164, 8.129, 8.891], [7.154, 8.508, 1.974], [5.51, 4.12, 8.078], [5.035, 1.187, 0.844], [8.598, 2.003, 6.216], [1.738, 5.545, 2.861], [3.129, 9.07, 4.955]], "Mn": [[0.809, 0.221, 10.293], [6.206, 3.137, 5.722], [1.881, 9.167, 8.616], [2.506, 7.784, 6.97], [7.182, 1.868, 1.882], [8.654, 9.543, 9.439], [1.096, 9.592, 6.244], [6.357, 1.055, 6.892], [10.66, 10.591, 1.542], [7.063, 2.531, 10.471], [8.762, 6.744, 1.285], [1.026, 1.146, 2.736], [8.227, 0.677, 8.664], [0.245, 2.416, 0.519], [7.767, 3.093, 8.099], [5.828, 1.251, 9.029]], "Mo": [[8.535, 7.637, 7.933], [5.269, 8.016, 3.814], [10.536, 1.761, 8.701], [4.381, 5.653, 2.662], [3.875, 1.912, 7.569], [7.33, 1.162, 4.302], [8.944, 3.854, 4.408], [7.712, 5.115, 6.761]], "Ta": [[7.78, 6.522, 3.81], [10.863, 5.203, 0.346], [3.708, 10.807, 9.868], [3.57, 10.694, 2.973], [4.821, 2.554, 3.041], [4.755, 8.453, 0.988], [0.515, 7.783, 1.604], [8.43, 4.132, 1.62], [3.532, 3.96, 5.653], [6.228, 9.524, 8.143], [7.634, 5.343, 9.883], [2.083, 0.894, 5.28], [0.884, 7.319, 4.698], [6.843, 10.58, 0.054], [2.675, 3.89, 0.879], [4.614, 5.795, 10.285]]}}, "structure_relaxed_by_dft": {"cubic_cell_side_angstrom": 10.958, "positions_angstrom": {"Fe": [[0.014, 7.632, 7.594], [2.605, 8.457, 10.671], [6.306, 4.53, 3.483], [5.702, 3.978, 0.991], [2.546, 6.41, 0.766], [4.781, 7.906, 6.403], [10.491, 10.129, 8.166], [2.786, 1.43, 0.923], [3.784, 10.158, 7.012], [9.584, 1.844, 2.477], [10.231, 5.962, 3.131], [6.407, 6.244, 1.487], [0.15, 8.862, 10.165], [9.089, 9.05, 0.619], [9.239, 0.846, 0.093], [4.66, 1.061, 5.11], [1.136, 9.733, 3.558], [0.683, 4.694, 4.893], [1.741, 6.418, 9.366], [9.624, 8.575, 3.072], [3.068, 4.161, 8.673], [7.12, 7.872, 5.976], [9.403, 3.476, 10.009], [3.192, 6.307, 4.913], [1.328, 5.436, 7.058], [5.542, 5.729, 5.573], [3.857, 5.988, 7.528], [8.362, 10.732, 2.249], [6.919, 7.781, 10.443], [2.206, 10.067, 1.283], [9.99, 5.435, 8.501], [0.106, 3.743, 2.598], [0.782, 4.039, 9.252], [6.094, 6.691, 8.119], [1.776, 0.491, 7.876], [5.714, 9.921, 5.367], [9.664, 8.533, 5.572], [2.86, 7.945, 2.772], [10.84, 2.388, 4.7], [10.043, 10.932, 4.241], [2.235, 2.14, 9.598], [9.865, 6.077, 5.869], [10.583, 0.855, 6.488], [4.498, 2.875, 10.248], [9.62, 7.14, 10.07], [8.333, 10.256, 6.452], [7.709, 9.354, 4.178], [6.046, 10.578, 2.711], [2.269, 3.458, 3.672], [1.475, 2.872, 7.045], [10.196, 3.73, 6.901], [4.179, 8.108, 8.891], [7.203, 8.499, 1.934], [5.463, 4.184, 8.029], [5.074, 1.052, 0.9], [8.608, 2.031, 6.164], [1.625, 5.658, 2.805], [3.142, 9.02, 4.945]], "Mn": [[1.017, 0.124, 10.329], [6.264, 3.154, 5.623], [1.874, 9.201, 8.548], [2.418, 7.749, 6.917], [7.005, 2.097, 2.296], [8.672, 9.438, 9.352], [0.983, 9.72, 6.128], [6.399, 0.91, 6.883], [10.732, 10.525, 1.649], [7.241, 2.431, 10.722], [8.809, 6.735, 1.278], [1.189, 1.282, 2.795], [8.313, 0.673, 8.621], [0.306, 2.427, 0.451], [7.777, 3.14, 8.214], [5.941, 1.321, 9.107]], "Mo": [[8.473, 7.498, 7.927], [5.293, 7.842, 3.714], [10.69, 1.763, 8.813], [4.21, 5.625, 2.517], [3.937, 1.888, 7.578], [7.353, 0.999, 4.428], [8.854, 3.93, 4.393], [7.714, 5.145, 6.729]], "Ta": [[7.866, 6.574, 3.834], [10.869, 5.273, 0.411], [3.818, 10.802, 9.856], [3.676, 10.642, 3.109], [4.588, 2.562, 3.091], [4.748, 8.556, 0.963], [0.53, 7.884, 1.552], [8.411, 4.218, 1.704], [3.622, 3.901, 5.798], [6.239, 9.509, 8.167], [7.618, 5.302, 9.995], [2.143, 1.03, 5.291], [0.877, 7.401, 4.717], [6.84, 10.531, 0.073], [2.602, 3.944, 0.76], [4.598, 5.858, 10.302]]}}, "notes_on_the_results": {"known_limit": "This method's moduli of metallic glasses are probably too high for r²SCAN, because DFT's stresses are taken along the ions' moves that a learned potential proposes. "}, "run_times": ["melt and quench on the learned potential PET-OMat-S 1.0 (with VASP's single points, to correct its pressure), 4 runs (98 to 102 atoms): 2,682 to 3,798 s each on 16 vCPUs (AMD EPYC, Intel Xeon).", "r²SCAN relaxation in VASP, 4 runs (98 to 102 atoms): 3,800 to 21,439 s each on 16 vCPUs (AMD EPYC, Intel Xeon).", "r²SCAN elastic constants in VASP, 3 runs (98 to 102 atoms): 6,219 to 11,187 s each on 16 vCPUs (AMD EPYC).", "r²SCAN elastic constants in VASP, with no result: 658 s on 16 vCPUs (AMD EPYC).", "a step, with no result as it stopped with an error, 8 runs: 466 to 1,078 s each on 16 vCPUs (AMD EPYC, Intel Xeon)."]}